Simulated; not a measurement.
{"title": "F dissolved in TiC, between its sites and at its vacancies", "series": ["F in conducting carbides, at vacancies", "F in conducting carbides, between the sites", "Light impurities in TiC, at C vacancies", "Light impurities in TiC, at Ti vacancies", "Light impurities in TiC, between the sites"], "method": "Plane-wave PAW DFT in VASP 6.6.1, in a neutral periodic cell of the ideal crystal, of fixed size, with no spin–orbit coupling. The supercells have no spin, though PBEsol tested the guest's main structures for a moment. The learned potentials PET-OMat-S 1.0 and PET-MAD-S 1.6 proposed structures and shaped the optimiser's steps, and give none of the values. r²SCAN relaxed them with quicker settings: a coarse 2×2×2 k-mesh, a smearing of 0.2 eV, a cutoff of 400 eV, and softer PAW datasets, some with fewer semicore shells. Those also gave the guest's force constants, by central differences with the host held still. Its final energies are single points at 500 eV, with the recommended or harder datasets, on a 5×5×5 mesh in the coarse mesh's density (Harris's energy), extrapolated from a smearing of 0.1 eV to none. For those each structure was given any symmetry that it had within 0.1 Å, and stretched to those datasets' lattice, which was relaxed at 800 eV. r²SCAN+rVV10, PBEsol and RPBE gave single points at those structures on the coarse mesh, stretched to each one's own lattice (for r²SCAN+rVV10 only to first order, by the pressure), and take r²SCAN's correction for the mesh and its force constants. Each relaxed its own gases and elements.", "search": "Each potential relaxed the guest from starts all over the crystal and within 2.8 Å of each vacancy, and shook the lowest forms. Forms with a neighbour of another element in the vacancy, and the guest at that neighbour's site, were also sought. r²SCAN screened the unlike low ones by single points, and relaxed the likeliest. A lower form can be missed, and the guest meets no other defect or guest. Twenty random cases were searched again, harder and from another seed but with the same potentials. They gave no lower interstitial, and one trap that was 0.04 eV lower. ", "definitions": "A solution energy is that of putting one guest atom in the crystal, in the lowest form found, and is positive where that costs energy. It's static unless it has the zero-point energies, of the guest and the gas alone. At a vacancy the guest may take the empty site or lie beside it, and the removed atom joins its own pure element (diamond; hexagonal close-packed Ti), so those energies are lower in a crystal that is poor in that element, and the sites are not for one equilibrium. A binding energy is that gained when an interstitial guest meets a vacancy that is already there. A solubility is the guests per host atom in equilibrium with 1 bar of each named gas, for an ideal gas and guests that don't meet. Above about −2 it only says how far the guest's activity must fall for the solution to be dilute, and any compound that the guest forms with the host would cap it. Values at a temperature count the guest's own harmonic vibrations and its equivalent places, but not the host's vibrations, expansion, melting or changes of phase, which can be worth a decade or two. A relaxation volume is the defect's swelling of the crystal at a fixed shape: the rise in the cell's pressure times its volume, over the bulk modulus for an even scaling of the perfect crystal. A free crystal's can differ much where the crystal is anisotropic or its atoms shift under pressure, and a small one even in sign. The strain energy is roughly what the even swelling would release, and hasn't been taken off.", "known_errors": "We found no sound measurement for this sort of guest and host, so these values are unchecked. In tests, a still finer mesh moved solution and binding energies by up to 0.07 eV (6%) in eight cases, harder datasets at 600 eV by up to 0.04 eV (1%) in six, and a self-consistent density moved five solution energies by up to 0.03 eV (1%). Seventeen metals' vacancies were within 3% of a second program's. The fine mesh's own correction can be 0.6 eV (20 to 60%), so the other methods, which borrow it, aren't wholly independent. The cell's size wasn't tested. Relaxation volumes come from the coarse mesh, and were up to 12% off for five interstitials, and probably about 20% for copper's vacancy, though one doubtful test gave 50%.", "host": {"name": "TiC", "structure": "rock salt", "space_group": "Fm-3m (225)", "r²SCAN lattice constants, Å": [4.333, 4.333, 4.333], "r²SCAN bulk modulus, under a uniform stretch with no relaxation, GPa": 262, "supercell": "128 sites, about 12 Å or more from their images", "formation energy, eV per atom": {"r²SCAN": -1.03, "r²SCAN+rVV10": -1.05, "PBEsol": -0.92, "RPBE": -0.87}, "r²SCAN mean Bader charges, e": {"Ti": 1.76, "C": -1.76}}, "forms": {"as an interstitial": {"solution energy, eV": {"from F₂ gas": {"static": {"r²SCAN": -0.91, "r²SCAN+rVV10": -0.91, "PBEsol": -0.81, "RPBE": -0.57}, "with zero-point energies": {"r²SCAN": -0.88, "r²SCAN+rVV10": -0.88, "PBEsol": -0.78, "RPBE": -0.54}}, "from HF, leaving H₂": {"static": {"r²SCAN": 1.92, "r²SCAN+rVV10": 1.92, "PBEsol": 1.99, "RPBE": 2.12}, "with zero-point energies": {"r²SCAN": 1.86, "r²SCAN+rVV10": 1.86, "PBEsol": 1.94, "RPBE": 2.07}}}, "agreement": "r²SCAN, r²SCAN+rVV10, PBEsol and RPBE put the static solution energy from F₂ gas from -0.91 to -0.57 eV, a spread of 37% of r²SCAN's value.", "log₁₀ of the solubility in this form": {"under F₂": {"100 °C": {"r²SCAN": 8.3, "r²SCAN+rVV10": 8.3, "PBEsol": 7.0, "RPBE": 3.7}, "400 °C": {"r²SCAN": 3.0, "r²SCAN+rVV10": 3.0, "PBEsol": 2.3, "RPBE": 0.5}, "800 °C": {"r²SCAN": 0.6, "r²SCAN+rVV10": 0.6, "PBEsol": 0.1, "RPBE": -1.0}}, "under HF and H₂": {"100 °C": {"r²SCAN": -29.2, "r²SCAN+rVV10": -29.1, "PBEsol": -30.1, "RPBE": -32.0}, "400 °C": {"r²SCAN": -17.9, "r²SCAN+rVV10": -17.9, "PBEsol": -18.5, "RPBE": -19.5}, "800 °C": {"r²SCAN": -12.6, "r²SCAN+rVV10": -12.6, "PBEsol": -13.0, "RPBE": -13.6}}}, "r²SCAN's lowest form": {"form": "The guest is on a site of C, 0.24 Å from its centre. An atom of C (2.5 Å from the guest) lies off the sites, or shares one.", "guest's nearest atoms' distances, Å": {"Ti": [2.18, 2.18, 2.18, 2.47, 2.47, 2.47], "C": [2.46]}, "guest's Bader charge, e": -0.86, "guest's Bader volume, Å³": 9.7, "quanta of the guest's vibrations, meV": [36, 36, 44], "relaxation volume, Å³": 9.1, "strain energy of the fixed cell, eV": 0.05, "atoms around the guest (x y z from it, Å)": "Ti -0.12 -2.18 0.12; Ti 2.18 0.12 0.12; Ti -0.12 0.12 -2.18; C -1.42 1.42 1.42; Ti -0.04 0.04 2.47; Ti -2.47 0.04 0.04; Ti -0.04 2.47 0.04; C 2.03 -2.03 0.13; C -0.13 -2.03 -2.03; C 2.03 0.13 -2.03; C 2.03 0.13 2.29; C -2.29 0.13 -2.03; C -0.13 2.29 -2.03; C 2.03 2.29 0.13; C -0.13 -2.03 2.29; C -2.29 -2.03 0.13; C -2.20 2.20 0.30; C -0.30 2.20 2.19; C -2.20 0.30 2.19"}}, "at the C vacancy": {"lone vacancy's formation energy, eV": {"r²SCAN": 0.85, "r²SCAN+rVV10": 0.93, "PBEsol": 0.69, "RPBE": 0.52}, "solution energy, with the making of the vacancy, eV": {"from F₂ gas": {"static": {"r²SCAN": -3.79, "r²SCAN+rVV10": -3.83, "PBEsol": -3.4, "RPBE": -3.17}, "with zero-point energies": {"r²SCAN": -3.77, "r²SCAN+rVV10": -3.81, "PBEsol": -3.38, "RPBE": -3.14}}, "from HF, leaving H₂": {"static": {"r²SCAN": -0.97, "r²SCAN+rVV10": -1.01, "PBEsol": -0.6, "RPBE": -0.47}, "with zero-point energies": {"r²SCAN": -1.03, "r²SCAN+rVV10": -1.07, "PBEsol": -0.66, "RPBE": -0.52}}}, "binding energy, eV": {"static": {"r²SCAN": 3.74, "r²SCAN+rVV10": 3.86, "PBEsol": 3.28, "RPBE": 3.12}, "with zero-point energies": {"r²SCAN": 3.74, "r²SCAN+rVV10": 3.86, "PBEsol": 3.29, "RPBE": 3.12}}, "agreement": "r²SCAN, r²SCAN+rVV10, PBEsol and RPBE put the static binding energy from 3.12 to 3.86 eV, a spread of 20% of r²SCAN's value.", "log₁₀ of the vacancies per host atom that would trap half of the guests": {"100 °C": {"r²SCAN": -50.0, "r²SCAN+rVV10": -51.6, "PBEsol": -43.8, "RPBE": -41.6}, "400 °C": {"r²SCAN": -27.5, "r²SCAN+rVV10": -28.4, "PBEsol": -24.0, "RPBE": -22.8}, "800 °C": {"r²SCAN": -17.0, "r²SCAN+rVV10": -17.6, "PBEsol": -14.9, "RPBE": -14.1}}, "in r²SCAN": {"form": "The guest is on a site of C, 0.0 Å from its centre.", "guest's nearest atoms' distances, Å": {"Ti": [2.3, 2.3, 2.3, 2.3, 2.3, 2.3]}, "guest's Bader charge, e": -0.87, "guest's Bader volume, Å³": 10.0, "quanta of the guest's vibrations, meV": [37, 37, 37], "relaxation volume, Å³": 1.8, "strain energy of the fixed cell, eV": 0.0, "atoms around the guest (x y z from it, Å)": "Ti -2.30 0.00 0.00; Ti 0.00 -2.30 0.00; Ti 0.00 0.00 2.30; Ti 0.00 0.00 -2.30; Ti 0.00 2.30 0.00; Ti 2.30 0.00 0.00; C 0.00 2.15 2.15; C 0.00 -2.15 -2.15; C 2.15 0.00 2.15; C 2.15 -2.15 0.00; C -2.15 0.00 -2.15; C -2.15 2.15 0.00; C 2.15 2.15 0.00; C 2.15 0.00 -2.15; C 0.00 2.15 -2.15; C -2.15 -2.15 0.00; C -2.15 0.00 2.15; C 0.00 -2.15 2.15"}}, "at the Ti vacancy": {"lone vacancy's formation energy, eV": {"r²SCAN": 6.5, "r²SCAN+rVV10": 6.71, "PBEsol": 5.8, "RPBE": 5.32}, "solution energy, with the making of the vacancy, eV": {"from F₂ gas": {"static": {"r²SCAN": 1.69, "r²SCAN+rVV10": 1.76, "PBEsol": 1.48, "RPBE": 1.44}, "with zero-point energies": {"r²SCAN": 1.72, "r²SCAN+rVV10": 1.79, "PBEsol": 1.5, "RPBE": 1.47}}, "from HF, leaving H₂": {"static": {"r²SCAN": 4.51, "r²SCAN+rVV10": 4.58, "PBEsol": 4.28, "RPBE": 4.14}, "with zero-point energies": {"r²SCAN": 4.46, "r²SCAN+rVV10": 4.53, "PBEsol": 4.22, "RPBE": 4.09}}}, "binding energy, eV": {"static": {"r²SCAN": 3.91, "r²SCAN+rVV10": 4.04, "PBEsol": 3.51, "RPBE": 3.31}, "with zero-point energies": {"r²SCAN": 3.9, "r²SCAN+rVV10": 4.04, "PBEsol": 3.51, "RPBE": 3.3}}, "agreement": "r²SCAN, r²SCAN+rVV10, PBEsol and RPBE put the static binding energy from 3.31 to 4.04 eV, a spread of 19% of r²SCAN's value.", "log₁₀ of the vacancies per host atom that would trap half of the guests": {"100 °C": {"r²SCAN": -52.4, "r²SCAN+rVV10": -54.2, "PBEsol": -47.1, "RPBE": -44.3}, "400 °C": {"r²SCAN": -28.9, "r²SCAN+rVV10": -29.9, "PBEsol": -26.0, "RPBE": -24.4}, "800 °C": {"r²SCAN": -18.0, "r²SCAN+rVV10": -18.6, "PBEsol": -16.2, "RPBE": -15.2}}, "the lone vacancy, in r²SCAN": "Its lowest form found isn't the plain one. Sites with no atom of their own within 0.7 Å: Ti (0.0 Å from the emptied site), C (2.2 Å from the emptied site), C (2.2 Å from the emptied site). An atom of C (0.8 Å from the emptied site) lies off the sites, or shares one. An atom of C (0.8 Å from the emptied site) lies off the sites, or shares one.", "in r²SCAN": {"form": "The guest is on a site of C, 0.14 Å from its centre. Sites with no atom of their own within 0.7 Å: Ti (2.3 Å from the guest), C (4.5 Å from the guest). An atom of C (2.6 Å from the guest) lies off the sites, or shares one. An atom of C (2.6 Å from the guest) lies off the sites, or shares one.", "guest's nearest atoms' distances, Å": {"Ti": [2.16, 2.27, 2.27, 2.27, 2.27], "C": [2.61, 2.61]}, "guest's Bader charge, e": -0.84, "guest's Bader volume, Å³": 9.8, "quanta of the guest's vibrations, meV": [37, 37, 45], "relaxation volume, Å³": -0.6, "strain energy of the fixed cell, eV": 0.0, "atoms around the guest (x y z from it, Å)": "Ti 0.00 0.00 -2.16; Ti -0.01 -2.27 0.11; Ti -2.27 -0.01 0.11; Ti 2.27 0.01 0.11; Ti 0.01 2.27 0.11; C -0.53 -0.53 2.50; C 0.53 0.53 2.50; C -2.16 0.00 -2.02; C 0.00 -2.16 -2.02; C 0.00 2.16 -2.02; C 2.16 0.00 -2.02; C 1.94 0.05 2.32; C 0.05 1.94 2.32; C -0.05 -1.94 2.32; C -1.94 -0.05 2.32; C 2.14 -2.14 0.15; C -2.14 2.14 0.15; C 2.15 2.15 0.13; C -2.15 -2.15 0.13"}}}, "run_times": ["a perfect crystal, relaxed in r²SCAN in VASP, 4 runs (2 atoms): 58 to 251 s each on 32 vCPUs (AMD EPYC).", "a perfect crystal, relaxed in PBEsol in VASP, 3 runs (2 atoms): 49 to 151 s each on 32 vCPUs (AMD EPYC, Intel Xeon).", "a perfect crystal, relaxed in RPBE in VASP, 3 runs (2 atoms): 35 to 138 s each on 32 vCPUs (AMD EPYC, Intel Xeon).", "a perfect crystal, relaxed in r²SCAN+rVV10 in VASP, 3 runs (2 atoms): 68 to 262 s each on 32 vCPUs (AMD EPYC, Intel Xeon).", "a reference gas, relaxed in r²SCAN in VASP, with its vibrations, 3 runs (2 atoms): 197 to 355 s each on 16 vCPUs (AMD EPYC, Intel Xeon).", "a reference gas, relaxed in PBEsol in VASP, with its vibrations, 3 runs (2 atoms): 142 to 195 s each on 16 vCPUs (AMD EPYC, Intel Xeon).", "a reference gas, relaxed in RPBE in VASP, with its vibrations, 3 runs (2 atoms): 90 to 153 s each on 16 vCPUs (AMD EPYC).", "a reference gas, relaxed in r²SCAN+rVV10 in VASP, with its vibrations, 3 runs (2 atoms): 550 to 829 s each on 16 vCPUs (AMD EPYC).", "single points in r²SCAN and r²SCAN+rVV10 in VASP, with Bader charges by critic2, and r²SCAN's levels on the fine mesh, 11 runs (127 to 129 atoms): 2,111 to 10,672 s each on 32 vCPUs (AMD EPYC, Intel Xeon).", "a PBEsol single point in VASP, on the coarse mesh, 11 runs (127 to 129 atoms): 567 to 1,576 s each on 16 vCPUs (AMD EPYC, Intel Xeon).", "a RPBE single point in VASP, on the coarse mesh, 11 runs (127 to 129 atoms): 662 to 1,509 s each on 16 vCPUs (AMD EPYC, Intel Xeon).", "a search for forms and paths with the learned potential PET-OMat-S 1.0, which only proposes structures (129 atoms): 4,053 s on 8 vCPUs (AMD EPYC).", "a search for forms and paths with the learned potential PET-MAD-S 1.6, which only proposes structures (129 atoms): 3,020 s on 8 vCPUs (AMD EPYC).", "the choice of the next runs, with any further paths from the learned potential PET-OMat-S 1.0, 22 runs: 9 to 2,565 s each on 4 vCPUs (AMD EPYC, Intel Xeon).", "a r²SCAN single point in VASP, to screen a proposed structure, 134 runs (127 to 129 atoms): 436 to 1,604 s each on 16 vCPUs (AMD EPYC, Intel Xeon).", "a r²SCAN relaxation in VASP, with the guest's force constants, 3 runs (128 to 129 atoms): 1,747 to 2,848 s each on 32 vCPUs (AMD EPYC).", "a r²SCAN search for a saddle in VASP, with the guest's force constants and a descent to its ends, 6 runs (129 atoms): 3,707 to 15,393 s each on 32 vCPUs (AMD EPYC, Intel Xeon).", "a r²SCAN search for a saddle in VASP, from an elastic band, with the guest's force constants and a descent to its ends (129 atoms): 22,573 s on 32 vCPUs (Intel Xeon).", "PBEsol single points in VASP, with and without spin, 4 runs (128 to 129 atoms): 1,581 to 1,914 s each on 16 vCPUs (AMD EPYC, Intel Xeon).", "a search for single sites' forms with the learned potential PET-MAD-S 1.6, which only proposes structures, 2 runs (127 atoms): 496 to 520 s each on 4 vCPUs (AMD EPYC).", "a search for single sites' forms with the learned potential PET-OMat-S 1.0, which only proposes structures, 2 runs (127 atoms): 304 to 370 s each on 4 vCPUs (AMD EPYC).", "a r²SCAN relaxation in VASP, 2 runs (127 atoms): 1,000 to 1,546 s each on 32 vCPUs (AMD EPYC, Intel Xeon).", "a search for the guest's forms at a vacancy with the learned potential PET-OMat-S 1.0, which only proposes structures, 4 runs (128 atoms): 85 to 192 s each on 8 vCPUs (AMD EPYC, Intel Xeon).", "a search for the guest's forms at a vacancy with the learned potential PET-MAD-S 1.6, which only proposes structures, 2 runs (128 atoms): 175 to 259 s each on 8 vCPUs (AMD EPYC)."]}